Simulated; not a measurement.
{"formula": "Pd8AgGe2", "space_group": "Immm", "property": "plasma frequency and Fermi velocity", "method": {"name": "r²SCAN", "program": "The DFT code and BoltzTraP2 26.3.1", "known_error": "In our tests on 28 metals, its plasma frequencies missed the measured ones by 13% in the median and were mostly too high, most of all in the magnets Fe and FeSn, at 1.7 and 2.6 times the measured."}, "notes": ["BoltzTraP2 interpolated the bands from 1513 irreducible k-points. The sums over the Fermi surface are at 300 K, without spin–orbit coupling. The plasma frequency is Drude's, unscreened. All electrons are taken to have one mean free path λ, which isn't calculated. Correlations that make electrons heavier are left out."], "values": {"plasma_frequency_eV": 4.33, "rms_fermi_velocity_1e5_m_per_s": 5.32, "resistivity_times_mean_free_path_1e-16_ohm_m2": 15.5, "lowest_plasma_frequency_eV": 4.07, "highest_plasma_frequency_eV": 4.61, "resistivity_times_mean_free_path_along_best_axis_1e-16_ohm_m2": 14.9, "resistivity_times_mean_free_path_along_worst_axis_1e-16_ohm_m2": 16.4}, "structure": {"cell": {"a": 4.017, "b": 6.985, "c": 12.028}, "sites": [["Pd", "4g", 0, 0.3043, 0], ["Pd", "4i", 0, 0, 0.151], ["Pd", "8l", 0, 0.2206, 0.3363], ["Ag", "2b", 0, 0.5, 0.5], ["Ge", "4j", 0.5, 0, 0.3139]], "relaxed_in": "r²SCAN", "starting_structure": "a guess, made by putting other elements into a known structure and scaling its cell"}, "ground_state": {"method": "r²SCAN", "program": "dft", "energy_above_hull_meV_per_atom": 36, "magnetic_order": "none"}, "notes_on_the_results": {"notes": ["The plasma frequency is 4.61 eV along a, 4.30 along b and 4.07 along c, with a root mean square of 4.33. On their own k-mesh, these sums have 0.39 states per eV and atom at the Fermi level.", "The resistivity times λ is 14.9 × 10⁻¹⁶ Ω m² along a, 15.4 along b and 16.4 along c, with a harmonic mean of 15.5."]}, "run_times": {"this_property": ["r²SCAN single point with band energies, 8 runs (11 atoms, 300 k-points): from 10 s (bands at 93 k-points) to 82 s (bands at 756 k-points) on 16 vCPUs, summing to 4.0 min.", "BoltzTraP2, band interpolation and Boltzmann transport, 4 runs (11 atoms, 6 bands): from 6 s (93 irreducible k-points) to 16 s (1,513 irreducible k-points) on 4 vCPUs (Intel Xeon), summing to 38 s.", "Together these used 66 vCPU-minutes."]}}